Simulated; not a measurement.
{"formula": "CaIn2O4", "space_group": "Cmcm", "property": "orbital make-up of the electronic states", "method": {"name": "r²SCAN, with Löwdin's projections of the states", "program": "our DFT code", "known_error": "In our tests on 61 crystals, our DFT code and VASP agreed within 0.05 eV on a centre and 1 point on a share nine times in ten, but another choice of orbitals often changes a share by 10 to 60% of itself, and typically moves a centre by 0.1 eV, or by 0.3 for an early metal's d and 0.7 for a metal's p."}, "notes": ["Our DFT code projects the states on free atoms' orbitals, made orthogonal by Löwdin's method, and our own script averages over energy, so counts and shares are approximate.", "A shell's centre is the mean energy of the middle 80% of its filled states, over all its element's atoms, and its marks are the means around their 10% and 90% points. Its count includes its share of the bonds, so a formally empty shell has one too.", "What a shell has below the lowest energy that is counted, as in the 2s bands of N, O and F, is left out, so its count can be short.", "Energies are from the valence-band top, and states are counted down to −12 eV, or −17 for In 5s. A shell may have gaps between its marks, so its centre is a mean and needn't be a level. Weight in a distant band can pull a mark far out, and the centre too.", "The shares of the highest filled and the lowest empty state are means over any states that are degenerate with them. Those within 0.3 eV can differ, since a flatter band nearby can outweigh that state.", "The empty d shell of Ca is projected on for the shares, and not for the counts.", "The d shell of Ca is wide enough to take in part of the neighbours' states, so its weight in the filled states can be too high.", "These states are calculated without spin–orbit coupling, which would split In 5p.", "The remaining notes are on the crystal's structure and ground state.", "The gap of an oxide of Zn, Cd, In or tetravalent Sn in r²SCAN is often half the real one."], "caution": "Some of these results are doubtful; see the notes after them.", "structure": {"cell": {"a": 3.201, "b": 10.573, "c": 10.459}, "sites": [["Ca", "4c", 0, 0.1118, 0.25], ["In", "8f", 0, 0.3659, 0.0725], ["O", "4a", 0, 0, 0], ["O", "4c", 0, 0.4568, 0.25], ["O", "8f", 0, 0.2727, 0.6125]], "relaxed_in": "r²SCAN", "starting_structure": "a guess, made by putting other elements into another crystal's structure, and relaxing or resizing it with learned potentials"}, "values": {"filled_shells": {"In 5s": {"electrons_per_atom": 0.6, "centre_eV": -4.52, "lower_mark_eV": -6.2, "upper_mark_eV": -3.1}, "In 5p": {"electrons_per_atom": 0.7, "centre_eV": -2.78, "lower_mark_eV": -4.4, "upper_mark_eV": -1.3}, "O 2p": {"electrons_per_atom": 5.1, "centre_eV": -1.67, "lower_mark_eV": -4.1, "upper_mark_eV": -0.4}}, "shares_within_0.3_eV_of_the_valence_band_top_percent": {"O 2p": 94, "Ca 3d": 2, "the rest": 4}, "shares_within_0.3_eV_of_the_conduction_band_bottom_percent": {"In 5s": 38, "O 2p": 14, "In 5p": 4, "the rest": 44}, "shares_of_the_highest_filled_state_percent": {"O 2p": 94, "the rest": 6}, "shares_of_the_lowest_empty_state_percent": {"In 5s": 39, "O 2p": 10, "In 5p": 3, "the rest": 48}}, "ground_state": {"method": "r²SCAN", "program": "our DFT code", "energy_above_hull_meV_per_atom": 14, "magnetic_order": "none"}, "notes_on_the_results": {"notes": ["The rest of the states lies in shells that aren't named, such as most elements' outer s, or in no orbital, as between the atoms. At the conduction-band bottom it is so large that the named shells are a poor description. Most metals' empty p shells aren't projected on, so their neighbours' counts and shares take in part of that weight.", "The remaining notes are on the crystal's structure and ground state.", "The crystal lies 14 meV per atom above another structure of this formula, one built by analogy with a form of SrIn₂O₄, in space group Pnma."]}, "run_times": {"this_property": ["Our DFT code, r²SCAN single point with density of states, 2 runs (14 atoms, 192 k-points, 1,944-point k-mesh for the density of states): 15 to 27 s each on 16 vCPUs (AMD EPYC).", "Of these, the runs added for the analysis of the shells (methods run: r²SCAN) used 4.0 vCPU-minutes.", "Of these, the runs added for the analysis of the band edges (methods run: r²SCAN) used 7.2 vCPU-minutes.", "A calculation may also rest on runs that weren't added for it."]}}